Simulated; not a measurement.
{"formula": "NaY(CN2)2", "space_group": "Pbcn", "property": "Bader charges", "method": {"name": "r²SCAN, with Bader's analysis of the density", "program": "our DFT code", "known_error": "In our tests on over 100 crystals, our DFT code's and VASP's mean charges of an element differed by 0.01 e in the median, and by about 0.3 e at most, in perchlorates, where our DFT code's match a calculation with all the electrons."}, "notes": ["A Bader charge is not an oxidation state: in a salt it's usually smaller, and in an alloy it also counts how the atoms share the space.", "Our own script averages the atoms' charges, and gives any maximum of the density on a bond between two like atoms of a non-metal or metalloid to those atoms.", "The remaining notes are on the crystal's structure and ground state.", "The gap in r²SCAN is typically 20 to 30% too narrow, by our tests."], "values": {"mean_charges_e": {"Na": 0.88, "Y": 2.23, "C": 1.77, "N": -1.67}, "mean_basin_volumes_Å3": {"Na": 9.0, "Y": 13.1, "C": 7.3, "N": 19.4}}, "structure": {"cell": {"a": 9.917, "b": 7.335, "c": 6.29}, "sites": [["Na", "4c", 0, 0.1213, 0.25], ["Y", "4c", 0, 0.6307, 0.25], ["C", "8d", 0.2467, 0.3779, 0.0853], ["N", "8d", 0.1232, 0.3977, 0.0688], ["N", "8d", 0.1322, 0.1408, 0.6014]], "relaxed_in": "r²SCAN", "starting_structure": "a guess, made by putting other elements into another crystal's structure, and relaxing or resizing it with learned potentials"}, "ground_state": {"method": "r²SCAN", "program": "our DFT code", "energy_above_hull_meV_per_atom": 0, "magnetic_order": "none"}, "run_times": {"this_property": ["Our DFT code, r²SCAN single point with Bader charges (32 atoms, 90 k-points): 17 s on 16 vCPUs (Intel Xeon)."]}}